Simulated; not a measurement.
{"formula": "Nb13Au3", "space_group": "Pmmm", "property": "Bader charges", "method": {"name": "r²SCAN, with Bader's analysis of the density", "program": "our DFT code", "known_error": "In our tests on over 100 crystals, our DFT code's and VASP's mean charges of an element differed by 0.01 e in the median, and by about 0.3 e at most, in perchlorates, where our DFT code's match a calculation with all the electrons."}, "notes": ["Sites are numbered by element in the order of the structure's list, and are given only where an element's atoms differ by 0.05 e or more.", "A Bader charge is not an oxidation state: in a salt it's usually smaller, and in an alloy it also counts how the atoms share the space.", "Our own script averages the atoms' charges, and gives any maximum of the density on a bond between two like atoms of a non-metal or metalloid to those atoms.", "Electrons between the atoms, as in an electride, count as an atom's unless the density has a maximum there.", "The values leave out spin–orbit coupling."], "values": {"mean_charges_e": {"Nb": 0.42, "Au": -1.81}, "charges_of_unlike_sites_e": {"Nb1": -0.19, "Nb2": 0.34, "Nb3": 0.61, "Nb4": 0.39, "Nb5": 0.56, "Nb6": 0.45}, "mean_basin_volumes_Å3": {"Nb": 16.7, "Au": 23.1}}, "structure": {"cell": {"a": 5.236, "b": 5.236, "c": 10.455}, "sites": [["Nb", "1a", 0, 0, 0], ["Nb", "2k", 0.2454, 0.5, 0], ["Nb", "2l", 0.2502, 0.5, 0.5], ["Nb", "2s", 0.5, 0, 0.127], ["Nb", "2s", 0.5, 0, 0.378], ["Nb", "4u", 0, 0.2475, 0.2495], ["Au", "1c", 0, 0, 0.5], ["Au", "2t", 0.5, 0.5, 0.2504]], "relaxed_in": "r²SCAN", "starting_structure": "a guess, made by putting other elements into another crystal's structure, and relaxing or resizing it with learned potentials"}, "ground_state": {"method": "r²SCAN", "program": "our DFT code", "energy_above_hull_meV_per_atom": 0, "magnetic_order": "none"}, "run_times": {"this_property": ["Our DFT code, r²SCAN single point with Bader charges (16 atoms, 294 k-points): 39 s on 16 vCPUs (Intel Xeon)."]}}